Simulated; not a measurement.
{"reaction": "Cu(iPr-amd) + OH → Cu(CH3CH(CH3)NC(CH2)NCH(CH3)CH3) + H2O", "what": "Abstraction in the gas: OH takes H from C.", "abbreviations": {"iPr-amd": "N,N'-diisopropylacetamidinate, C8H17N2"}, "about": "One reaction of two uncharged molecules in the gas. The first is a precursor for atomic layer or chemical vapour deposition, a fragment of one or the product of its earlier exchanges, and the other a co-reactant, etchant, by-product or radical that it may meet. Such reactions run where doses overlap, and are only analogues of those on a surface. The reaction was listed by rule, so the same pair may react faster in another way, and its molecules may never have been made. Each is taken as a monomer, though some, such as BH3 and many of Al's, dimerise. Formulas show which atoms are joined, and no multiple bonds.", "method": {"program": "PySCF 2.15.1, in Gaussian basis sets with density fitting. Elements beyond Kr have scalar-relativistic core potentials, and lighter ones no relativity.", "search": "The learned potential OrbMol-v2 searched each molecule's shapes, conformers and spins. It sought the path from random guesses with the bonds half made, and by drawing the free molecules together, and followed each saddle down on both sides. Isomers of one complex are taken to interconvert freely.", "structures": "The lowest few forms of each molecule and the lowest path's saddles were relaxed in ωB97X-D3(BJ), in def2-TZVP with def2-SVP on C and H. So were that path's intermediates, and the reactants' complex and the deepest one where the potential binds them by over 34 kJ/mol, in one whole spin. That functional also gave the harmonic vibrations (by finite differences), the dipoles, the Mayer bond orders and the Hirshfeld charges, whose free atoms are spherical, spin-restricted Hartree–Fock ones.", "energies": "Single points on those structures in def2-TZVPD, with no counterpoise correction. ωB97M-V is the main method, and each molecule has the spin that is lowest in it. Open shells are unrestricted, and so is a singlet saddle, pair's complex or molecule with a partly filled d shell, where ωB97X-D3(BJ) finds that lower. Those states were tested for stability only in that functional, from which the others start. The d⁰ molecules of Cr, Ru and Os were tested too, unless a doubt says otherwise, but are taken as open shells only where all four functionals prefer that by 8 kJ/mol or more, since exact exchange favours it. Other singlet molecules are restricted and untested. r²SCAN has no exact exchange, and usually puts barriers too low. Spin–orbit coupling is left out, but for the levels of free O, OH and halogen atoms, which are from separate first-order PBE0 runs in our DFT code.", "thermal_terms": "Ideal gases at 1 bar, of rigid rotors with unscaled harmonic vibrations, each in one conformer. The entropy of modes under about 100 cm⁻¹ is damped by Grimme's formula. All the methods share these terms.", "rates": "Transition-state theory from the free reactants over each saddle, with Eckart's tunnelling. That is in series with their meeting, as hard spheres 5 Å across, and with the products' parting, by detailed balance with such a meeting (or for a single product, with its falling apart at kT/h). They're forward rates, in the limit of high pressure, with any complex in a steady state. An error of 10 kJ/mol changes one eightfold at 300 °C. The shared entropies' error can be tenfold too, and isn't in the spread.", "starts": "The second search also started from like pairs' saddles."}, "known_errors": ["Against measurements on small molecules, ωB97M-V missed three of our five marks. Its reaction enthalpies are off by 7 kJ/mol on average (8%) in 27 cases with no transition metal, which passed, and by 20 (24%) in 14 with one, which missed. Its 16 rates of abstraction are off threefold on average, which passed. Its 12 other rates are off twentyfold, and their changes between like cases by 106%, which missed. The worst are its only two of transition metals: Ti(NMe2)4 with NH3 is ten million times too slow, for no known reason, and Fe(CO)4 with H2, which changes spin, 20,000 times too fast. Its 20 activation energies are off by 7 kJ/mol (42%), which missed. In that order CCSD(T), which lacks that Ti case, is off by 6%, 16%, elevenfold, eightfold and 21%. Four more cases have no calculated rate. Nearly all the rates are of silanes and germanes, and none is of Mo, W, Ru, Rh or Ir, nor of an exchange between centres, a silylation, an addition to an oxo or a transfer of O.", "In 47 random cases with a rate, most of them small, a separate search from other random starts gave one over ten times higher in 1 (2%), by 300,000 times, and over ten times lower in 2.", "DFT refines only the potential's lowest saddle for a stage, unless that fails. "], "molecules": {"Cu(iPr-amd)": {"spin": "singlet", "reacting_bonds": ["C–H 1.10 Å, order 0.94"], "charges_e": ["Cu +0.36", "C -0.11"], "dipole_D": 0.46, "symmetry_number": 2}, "OH": {"spin": "doublet", "dipole_D": 1.75, "symmetry_number": 1}, "Cu(CH3CH(CH3)NC(CH2)NCH(CH3)CH3)": {"spin": "doublet", "charges_e": ["Cu +0.37"], "dipole_D": 0.56, "symmetry_number": 2}, "H2O": {"spin": "singlet", "reacting_bonds": ["O–H 0.96 Å, order 1.00"], "dipole_D": 2.05, "symmetry_number": 2}}, "reaction_enthalpy_at_298_K_kJ_mol": {"ωB97M-V": -85.2, "PW6B95-D3(BJ)": -88.6, "PBE0-D3(BJ)": -89.9, "r²SCAN-D4": -101.0, "range": "15.8 kJ/mol, 17% of their mean size", "signs": "agree"}, "of_which_zero_point_kJ_mol": -2.8, "reaction_entropy_at_298_K_J_mol_K": 5.6, "ωB97M-V_reaction_free_energy_at_1_bar_kJ_mol": {"100 °C": -87.4, "200 °C": -88.2, "300 °C": -89.0, "400 °C": -89.9}, "paths": [{"whole_spin": "doublet", "tries": 226, "path": "The lowest that one search found. A lower one may exist.", "another_search": "Those tries were in two searches, and the other's path is 0.3 powers of ten slower at 300 °C in ωB97M-V.", "stages": [{"saddle_between": "the reactants' complex and the products' complex, by descents on the potential, whose saddle is like this one", "imaginary_mode_cm-1": "683i", "enthalpy_over_the_free_reactants_at_298_K_kJ_mol": {"ωB97M-V": -82.8, "PW6B95-D3(BJ)": -86.2, "PBE0-D3(BJ)": -97.3, "r²SCAN-D4": -121.8, "range": "39.0 kJ/mol, 40% of their mean size", "signs": "agree"}, "of_which_zero_point_kJ_mol": -3.2, "entropy_at_298_K_J_mol_K": -146.5, "parting": ["C–H 1.57 Å, order 0.41"], "forming": ["O–H 1.14 Å, order 0.58"], "other_bonds_between_the_two": ["Cu–O 1.97 Å, order 0.49"], "charge_on_the_first_reactants_atoms_e": 0.19, "spin_on_them": 0.98, "structure_Å": "Cu 0.00 0.00 0.00; C -1.26 1.81 -1.69; H -1.91 0.95 -1.88; H -1.31 1.70 -0.12; H -1.69 2.73 -2.12; C 0.11 1.54 -2.10; N 0.75 0.46 -1.71; C 2.10 0.16 -2.21; H 2.64 1.10 -2.39; C 2.85 -0.63 -1.14; H 2.92 -0.05 -0.20; H 3.87 -0.88 -1.47; H 2.32 -1.57 -0.92; C 2.01 -0.61 -3.53; H 1.48 -0.01 -4.28; H 3.01 -0.85 -3.91; H 1.46 -1.55 -3.38; N 0.72 2.44 -2.95; C 0.89 3.79 -2.44; H -0.10 4.15 -2.10; C 1.82 3.80 -1.21; H 1.92 4.82 -0.82; H 2.82 3.43 -1.48; H 1.41 3.16 -0.41; C 1.40 4.70 -3.55; H 1.49 5.74 -3.20; H 2.39 4.36 -3.90; H 0.72 4.68 -4.41; O -1.21 1.25 0.92; H -2.09 0.95 1.17"}], "lowest_complexes_found": [{"what": "the reactants' complex", "enthalpy_over_the_free_reactants_at_298_K_kJ_mol": {"ωB97M-V": -281.1, "PW6B95-D3(BJ)": -285.6, "PBE0-D3(BJ)": -292.0, "r²SCAN-D4": -324.8, "range": "43.7 kJ/mol, 15% of their mean size", "signs": "agree"}, "entropy_at_298_K_J_mol_K": -132.8, "parting": ["C–H 1.10 Å, order 0.94"], "forming": ["O–H 5.97 Å, order 0.00"], "other_bonds_between_the_two": ["Cu–O 1.78 Å, order 1.06"], "charge_on_the_first_reactants_atoms_e": 0.38, "spin_on_them": 0.84}]}], "rates": {"°C": [100, 200, 300, 400], "log10_rate_constant_cm3_per_molecule_and_s": {"ωB97M-V": [-9.3, -9.2, -9.2, -9.1], "PW6B95-D3(BJ)": [-9.3, -9.2, -9.2, -9.1], "PBE0-D3(BJ)": [-9.3, -9.2, -9.2, -9.1], "r²SCAN-D4": [-9.3, -9.2, -9.2, -9.1], "range": [0.0, 0.0, 0.0, 0.0]}, "ωB97M-V_log10_chance_per_collision": [0.0, 0.0, 0.0, 0.0], "ωB97M-V_limited_at_300_°C_by": "the reactants' meeting, so this is only a ceiling, and the need to line up can make the real rate far lower", "ωB97M-V_tunnelling_factor_at_the_highest_saddle": [1.0, 1.0, 1.0, 1.0]}, "doubts": ["Some of these results are doubtful; see the notes after them."], "notes_on_the_results": {"doubts": ["Its highest saddle lies below the free reactants in electronic energy, where transition-state theory overstates the rate. No barrier was sought on the way into the complex before it.", "At 100 °C and 1 bar a complex's free energy in ωB97M-V is 144 kJ/mol under both the free reactants' and the products'. So once collisions have cooled it the pair can be held there, and the products may come far more slowly than this rate, which counts only free reactants."]}, "run_times": ["search over shapes, conformers and spins, with the learned potential OrbMol-v2, 2 runs (27 to 28 atoms): 110 to 116 s each on 16 vCPUs (AMD EPYC).", "ωB97X-D3(BJ) relaxations and vibrations, and single points in four functionals, in PySCF, 2 runs (27 to 28 atoms): 2,602 to 4,767 s each on 16 vCPUs (AMD EPYC).", "search over shapes, conformers and spins, with the learned potential OrbMol-v2, 2 runs (2 to 3 atoms): 9 to 13 s each on 4 vCPUs (Intel Xeon).", "ωB97X-D3(BJ) relaxations and vibrations, and single points in four functionals, in PySCF, 2 runs (2 to 3 atoms): 7 to 18 s each on 4 vCPUs (AMD EPYC).", "search for a reaction's path, with the learned potential OrbMol-v2, 2 runs (30 atoms): 1,155 to 1,546 s each on 16 vCPUs (AMD EPYC, Intel Xeon).", "ωB97X-D3(BJ) saddle search and vibrations, and single points in four functionals, in PySCF, 2 runs (30 atoms): 6,105 to 6,868 s each on 16 vCPUs (AMD EPYC, Intel Xeon).", "ωB97X-D3(BJ) relaxation of a complex, its vibrations, and single points in four functionals, in PySCF, 2 runs (30 atoms): 4,293 to 6,997 s each on 16 vCPUs (AMD EPYC, Intel Xeon)."]}